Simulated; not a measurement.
{"formula": "NaB12CP", "space_group": "Ima2", "property": "effective masses", "method": {"name": "r²SCAN without spin–orbit coupling or phonons, as the bare bands' conductivity masses, averaged over each edge's carriers at 300 K", "program": "The DFT code and BoltzTraP2 26.3.1", "known_error": "In our tests against HSE06 with spin–orbit coupling, r²SCAN's mean masses were 8% off for the electrons of 12 semiconductors and 13% off for the holes of nine, which were mostly too light."}, "notes": ["A carrier's mass is the harmonic mean over directions.", "The distance to the next band is the least at one k-point, among the states within 0.1 eV of the edge.", "Coordinates of k are in the reciprocal axes of the conventional cell.", "The remaining notes are on the crystal's structure and ground state.", "The gap in r²SCAN is typically 20 to 30% too narrow, by our tests."], "values": {"electron_mass_mₑ": 0.49, "electron_masses_by_direction_mₑ": {"along c": 0.43, "along b": 0.45, "along a": 0.63}, "electron_density_of_states_mass_mₑ": 0.86, "effective_density_of_conduction_states_at_300_K_per_cm3": 2e+19, "conduction_bottom_at": "zone-boundary point k = (0.5, 0.5, 0)", "distance_to_the_next_conduction_band_eV": 0.58, "hole_mass_mₑ": 0.78, "hole_masses_by_direction_mₑ": {"along a": 0.71, "along b": 0.81, "along c": 0.83}, "hole_density_of_states_mass_mₑ": 0.79, "effective_density_of_valence_states_at_300_K_per_cm3": 1.8e+19, "valence_top_at": "zone-boundary point k = (0, 0, 1)", "distance_to_the_next_valence_band_eV": 0.43}, "structure": {"cell": {"a": 5.754, "b": 8.201, "c": 10.252}, "sites": [["Na", "4b", 0.25, 0.0877, 0], ["B", "4b", 0.25, 0.5717, 0.1528], ["B", "4b", 0.25, 0.5934, 0.8315], ["B", "4b", 0.25, 0.7153, 0.4103], ["B", "4b", 0.25, 0.726, 0.5764], ["B", "8c", 0.0067, 0.1968, 0.6612], ["B", "8c", 0.0067, 0.713, 0.8225], ["B", "8c", 0.0871, 0.5918, 0.6847], ["B", "8c", 0.0908, 0.5838, 0.3025], ["C", "4b", 0.25, 0.1198, 0.5969], ["P", "4b", 0.25, 0.115, 0.4134]], "relaxed_in": "r²SCAN", "starting_structure": "a guess, made by putting other elements into another crystal's structure, and relaxing or resizing it with learned potentials"}, "ground_state": {"method": "r²SCAN", "program": "dft", "energy_above_hull_meV_per_atom": 0, "magnetic_order": "none"}, "run_times": {"this_property": ["r²SCAN single point with band energies, 5 runs (30 atoms, 45 k-points): from 11 s (bands at 48 k-points) to 54 s (bands at 320 k-points) on 16 vCPUs (Intel Xeon), summing to 2.6 min.", "BoltzTraP2, band interpolation and Boltzmann transport (30 atoms, 4 bands, 500 irreducible k-points): 5 s on 4 vCPUs (AMD EPYC).", "Together these used 41 vCPU-minutes."]}}